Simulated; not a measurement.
{"material": "I-42d CdSiAs₂(110) on I4₁/amd ScVO₄(101)", "family": "junctions of semiconductors and insulators", "design": {"substrate": "ScVO4", "film": "CdSiAs2", "fit": 1}, "method": "One abrupt interface between two stoichiometric slabs in vacuum, at 0 K, with the film strained to the substrate. Indices are on the axes of each space group's standard setting. Each crystal was relaxed beforehand in r²SCAN+rVV10 in VASP. The learned potential PET-MAD ranked its faces and endings, and with D3 chose the arrangement, and but for magnetic metals and some other magnets set the film's thinning and inner displacements and each slab's far face, which DFT holds as they are. r²SCAN+rVV10 in our DFT code (PAW, 480 eV, dipole correction) relaxed up to 6 Å on each side of the interface, and the same atoms of each slab alone, for up to three pairs of endings. The values are those of the pair with the highest work of separation less the cost of its two cuts, which is the potential's less what the bare slabs gain in DFT. Band edges are those of the unstrained bulk crystals in HSE06, plus any spin–orbit shift from r²SCAN in VASP, lined up by the atoms' potentials in each slab's middle, and followed to the interface along any field there.", "check_against_measurements": {"summary": "The valence offsets were compared with published measurements on 103 pairs, whatever face was measured, and the conduction offsets on 40, many of them derived from measured gaps. They were 0.91 and 0.93 eV off (root mean square). Half of the valence offsets were within 0.38 eV, but 19 missed by over 1 eV, and the worst by 3.9 eV. Sorted afterwards, those with a face that is said to be made neutral by a partly filled plane, or with a warning of a field, did no better than predicting no change, and those with a gap of over 6 eV were about 1.2 eV off. The work and the dipole are unchecked. About a fifth of the library was added after this comparison: most of its magnets, ordered alloys and semimetals, every crystal of over 24 atoms, and those with Pr, Nd or a noble gas.", "properties": {"valence offset": {"bar": "missed, with a mean error in a change of 0.92 eV, against a bar of 0.35 and 1.76 for predicting no change", "least_change_taken_as_resolved": "0.95 eV"}, "conduction offset": {"bar": "missed, with a mean error in a change of 0.70 eV, against a bar of 0.35 and 1.42 for predicting no change", "least_change_taken_as_resolved": "0.95 eV"}}}, "known_limit": "Our DFT code often warns that a k-mesh, which is shifted off Γ, lacks the crystal's symmetry. For 107 bulk crystals with that warning, the HSE06 gaps were within 0.1 eV of VASP's. Its effect on the slabs is untested.", "warnings": ["Nothing tests how far the two crystals would react in time, or whether this interface could be grown. Other faces, endings or oxygen contents can give very different values."], "substrate": {"formula": "ScVO4", "space_group": "I4_1/amd", "lattice_lengths_A": [6.775, 6.775, 6.118], "face": "(101)", "cells_in_the_ending": 1, "outer_planes_before_relaxing": "Sc, O₃ at 0.4 Å, VO at 1.1 Å, VO at 2.3 Å", "on_the_relaxed_bare_face": "each element's outermost atom lies at a depth of 0.0 Å for O, 0.2 Å for Sc and 0.8 Å for V", "hse06_gap_eV": 4.14, "r2scan_rvv10_gap_without_spin_orbit_coupling_eV": 2.99, "spin_orbit_coupling_included": false, "bare_ionisation_energy_eV": 7.4, "bare_electron_affinity_eV": 3.26}, "film": {"formula": "CdSiAs2", "space_group": "I-42d", "lattice_lengths_A": [5.9, 5.9, 10.918], "face": "(110)", "cells_in_the_ending": 1, "outer_planes_before_relaxing": "CdSiAs, As at 0.3 Å, CdSiAs at 2.2 Å, As at 2.4 Å", "on_the_relaxed_bare_face": "each element's outermost atom lies at a depth of 0.0 Å for As, 0.9 Å for Cd and 1.0 Å for Si", "note": "The lattice lengths are the unstrained crystal's, and the bare levels the strained film's.", "hse06_gap_eV": 1.45, "r2scan_rvv10_gap_without_spin_orbit_coupling_eV": 1.13, "spin_orbit_coupling_included": true, "bare_ionisation_energy_eV": 5.33, "bare_electron_affinity_eV": 3.88}, "fit": "2 cells of CdSiAs₂(110) on 3 of ScVO₄(101), with [1-1-1] along [010], in 92.8 Å² and 232 atoms; the film is strained by +3.4% and −1.5% in the plane and −0.3% along its normal", "values": {"valence_offset_eV": 3.12, "conduction_offset_eV": 0.43, "work_of_separation_J_per_m2": 0.55, "shortest_distance_across_A": 1.73, "interface_dipole_eV": 1.05, "alignment": "staggered (type II), with the lower conduction edge in ScVO₄ and the higher valence edge in CdSiAs₂"}, "standard_errors": {}, "definitions": {"valence_offset_eV": "The film's valence edge less the substrate's.", "conduction_offset_eV": "The film's conduction edge less the substrate's.", "work_of_separation_J_per_m2": "The energy to part the interface into two relaxed slabs, with the film still strained.", "shortest_distance_across_A": "The shortest distance between an atom of the substrate and one of the film.", "interface_dipole_eV": "How far joining raises the film's levels against the substrate's, from where a common vacuum level puts them."}, "search": ["the learned potential PET-MAD, with D3's dispersion, relaxed 32 placings, and has a work of separation of 0.66 J/m² for this one", "ScVO₄ ends, before relaxing and in one cell of its face, in Sc, O₃ at 0.4 Å, VO at 1.1 Å, VO at 2.3 Å", "CdSiAs₂ ends, before relaxing and in one cell of its face, in CdSiAs, As at 0.3 Å, CdSiAs at 2.2 Å, As at 2.4 Å"], "other_endings": [], "bonding": "shortest distance across 1.73 Å (Si–O, the film's atom first); contacts within 1.17 times their covalent radii and 0.7 Å of both atoms' shortest: Si–O 1.1 per nm² at 1.73 Å, Cd–O 1.1 per nm² at 2.40 Å, As–Sc 3.2 per nm² at 2.73–2.81 Å, Cd–Sc 1.1 per nm² at 3.38 Å", "structure": {"cell_A": [[-4.038, 5.44, 0.0], [-8.976, -10.88, 0.0], [0.0, 0.0, 53.76]], "symbols": "Sc O O O O V V O O O O Sc Sc O O O O V V O O O O Sc Sc O O O O V V O O O O Sc Sc O O O O V V O O O O Sc Sc O O O O V V O O O O Sc Sc O O O O V V O O O O Sc Sc O O O O V V O O O O Sc Sc O O O O V V O O O O Sc Sc O O O O V V O O O O Sc Sc O O O O V V O O O O Sc Sc O O O O V V O O O O Sc Sc O O O O V V O O O O Sc As Cd Si As As Cd Si As As Cd Si As As Cd Si As As Cd Si As As Cd Si As As Cd Si As As Cd Si As As Cd Si As As Cd Si As As Cd Si As As Cd Si As As Cd Si As As Cd Si As As Cd Si As As Cd Si As As Cd Si As As Cd Si As As Cd Si As As Cd Si As As Cd Si As As Cd Si As", "substrate_atoms": 144, "positions_from_the_learned_potential_A": [[-6.03, -4.47, 6.97], [-5.8, 2.42, 6.72], [-3.41, -0.81, 6.73], [-0.41, -0.3, 7.24], [-4.46, -3.31, 7.42], [-3.08, -2.28, 7.49], [-0.31, -0.23, 8.88], [-6.23, -4.62, 8.97], [-2.94, -2.18, 9.22], [-7.39, 0.38, 9.64], [-5.81, -1.74, 9.64], [-4.72, -3.5, 9.95], [-1.97, -1.46, 11.05], [-5.06, -5.4, 11.42], [-6.63, -3.28, 11.42], [-3.78, -2.8, 11.65], [-0.47, -0.35, 12.14], [-6.43, -4.77, 12.2], [-3.59, -2.66, 13.34], [-2.22, -1.65, 13.4], [-6.24, -4.63, 13.89], [-4.96, -2.05, 14.15], [-7.43, 1.29, 14.15], [-0.75, -0.55, 14.47], [-5.23, -3.88, 15.61], [-5.06, 3.05, 15.93], [-2.58, -0.29, 15.93], [-7.07, -5.25, 16.19], [-3.76, -2.79, 16.68], [-2.39, -1.78, 16.74], [-6.88, -5.11, 17.88], [-5.51, -4.09, 17.94], [-2.25, -1.65, 18.46], [-6.6, 0.97, 18.67], [-5.1, -1.15, 18.71], [-4.03, -2.97, 18.97], [-1.2, -0.86, 20.11], [-4.33, -4.65, 20.34], [-6.1, -2.67, 20.54], [-3.26, -2.26, 20.89], [-7.03, -5.28, 21.15], [-5.72, -4.16, 21.21], [-2.89, -2.1, 22.52], [-1.49, -1.11, 22.37], [-5.53, -4.14, 22.89], [-4.16, -1.41, 23.5], [-6.64, 1.87, 23.3], [-7.34, -5.36, 23.23], [-4.38, 0.97, 6.97], [-9.09, -8.46, 6.72], [-10.74, -6.25, 6.73], [-7.74, -5.74, 7.24], [-2.81, 2.13, 7.42], [-10.41, -7.72, 7.49], [-7.64, -5.67, 8.88], [-4.59, 0.82, 8.97], [-10.27, -7.62, 9.22], [-1.7, 0.38, 9.64], [-4.17, 3.7, 9.64], [-3.08, 1.94, 9.95], [-9.3, -6.9, 11.05], [-3.41, 0.04, 11.42], [-4.98, 2.16, 11.42], [-2.13, 2.64, 11.65], [-7.8, -5.79, 12.14], [-4.78, 0.67, 12.2], [-10.92, -8.1, 13.34], [-9.55, -7.09, 13.4], [-4.59, 0.81, 13.89], [-3.31, 3.39, 14.15], [-1.75, 1.29, 14.15], [-8.08, -5.99, 14.47], [-3.59, 1.56, 15.61], [-8.35, -7.83, 15.93], [-9.91, -5.73, 15.93], [-5.43, 0.19, 16.19], [-2.11, 2.65, 16.68], [-9.72, -7.22, 16.74], [-5.23, 0.33, 17.88], [-3.87, 1.35, 17.94], [-9.55, -7.1, 18.45], [-0.93, 0.93, 18.67], [-3.41, 4.28, 18.66], [-2.37, 2.45, 19.03], [-8.53, -6.43, 20.15], [-2.71, 0.59, 20.43], [-4.28, 2.7, 20.43], [-10.29, -7.76, 20.81], [-5.52, 0.15, 21.29], [-4.09, 1.2, 21.21], [-10.14, -7.66, 22.54], [-8.72, -6.66, 22.61], [-3.88, 1.34, 22.86], [-11.45, -6.87, 23.22], [-9.93, -9.15, 23.31], [-5.56, 0.16, 23.4], [-11.71, -4.47, 6.97], [-7.45, -3.02, 6.72], [-9.1, -0.81, 6.73], [-6.09, -0.3, 7.24], [-10.14, -3.31, 7.42], [-8.76, -2.28, 7.49], [-5.99, -0.23, 8.88], [-11.92, -4.62, 8.97], [-8.62, -2.18, 9.22], [-9.03, -5.06, 9.64], [-7.46, -7.18, 9.64], [-10.41, -3.5, 9.95], [-7.65, -1.46, 11.05], [-10.74, -5.4, 11.42], [-8.28, -8.72, 11.42], [-9.46, -2.8, 11.65], [-6.15, -0.35, 12.14], [-12.11, -4.77, 12.2], [-9.27, -2.66, 13.34], [-7.9, -1.65, 13.4], [-11.92, -4.63, 13.89], [-6.6, -7.49, 14.15], [-9.08, -4.15, 14.15], [-6.43, -0.55, 14.47], [-10.92, -3.88, 15.61], [-6.71, -2.39, 15.93], [-8.27, -0.29, 15.93], [-12.76, -5.25, 16.19], [-9.44, -2.79, 16.68], [-8.08, -1.78, 16.74], [-12.56, -5.11, 17.88], [-11.2, -4.09, 17.94], [-7.99, -1.67, 18.49], [-8.24, -4.46, 18.65], [-6.71, -6.61, 18.67], [-9.76, -3.02, 18.91], [-6.94, -0.78, 20.05], [-9.84, -4.8, 20.52], [-7.32, -8.13, 20.5], [-8.43, -1.5, 21.52], [-12.65, -5.22, 21.07], [-11.24, -4.21, 21.27], [-8.38, -1.95, 23.13], [-6.94, -1.33, 23.81], [-11.23, -4.15, 22.93], [-5.74, -6.73, 24.17], [-8.38, -3.61, 23.17], [-12.95, -5.46, 23.13], [-6.77, -3.8, 47.04], [-6.4, -6.28, 46.19], [-11.76, -5.12, 46.13], [-8.23, -8.29, 46.58], [-9.96, -5.49, 44.7], [-7.93, -3.69, 44.6], [-6.8, 0.4, 44.53], [-8.63, -1.15, 44.3], [-7.86, -7.92, 42.6], [-11.26, -5.05, 42.41], [-6.0, -6.42, 42.42], [-6.72, -4.18, 42.27], [-8.72, -1.45, 40.52], [-9.23, -7.79, 40.35], [-8.0, -3.7, 40.34], [-9.86, -5.22, 40.19], [-6.6, -3.85, 38.43], [-5.98, -6.43, 38.27], [-11.25, -5.05, 38.28], [-7.94, -8.25, 38.09], [-9.95, -5.53, 36.36], [-7.99, -3.71, 36.19], [-9.24, -7.78, 36.18], [-8.62, -1.14, 36.03], [-7.84, -7.93, 34.27], [-11.25, -5.07, 34.11], [-5.98, -6.41, 34.12], [-6.7, -4.17, 33.93], [-8.72, -1.45, 32.2], [-9.23, -7.79, 32.03], [-8.0, -3.7, 32.02], [-9.86, -5.22, 31.87], [-6.49, -3.91, 30.22], [-5.86, -6.49, 29.82], [-11.27, -5.05, 29.98], [-7.9, -8.24, 29.82], [-9.89, -5.48, 28.13], [-7.87, -3.72, 28.05], [-9.17, -7.72, 27.89], [-8.49, -1.22, 27.58], [-8.01, -7.89, 25.85], [-11.62, -5.02, 26.25], [-6.08, -6.49, 25.83], [-6.95, -4.38, 25.77], [-4.3, 4.36, 47.04], [-3.93, 1.88, 46.19], [-5.25, -2.4, 46.13], [-5.76, -0.13, 46.58], [-3.45, -2.77, 44.7], [-1.42, -0.97, 44.6], [-9.27, -7.76, 44.53], [-2.13, 1.57, 44.3], [-5.4, 0.24, 42.6], [-4.75, -2.33, 42.41], [-3.53, 1.74, 42.42], [-4.25, 3.98, 42.27], [-2.21, 1.27, 40.52], [-6.76, 0.37, 40.35], [-1.5, -0.98, 40.34], [-3.35, -2.5, 40.19], [-4.13, 4.31, 38.43], [-3.51, 1.73, 38.27], [-4.74, -2.33, 38.28], [-5.47, -0.09, 38.09], [-3.45, -2.81, 36.36], [-1.49, -0.99, 36.19], [-6.77, 0.38, 36.18], [-2.12, 1.58, 36.03], [-5.37, 0.23, 34.27], [-4.75, -2.35, 34.11], [-3.51, 1.75, 34.12], [-4.23, 3.99, 33.93], [-2.21, 1.27, 32.2], [-6.76, 0.37, 32.03], [-1.5, -0.98, 32.02], [-3.35, -2.5, 31.87], [-4.18, 4.31, 30.09], [-3.54, 1.72, 29.97], [-4.73, -2.31, 29.9], [-5.53, -0.08, 29.79], [-3.7, -2.79, 27.82], [-1.75, -1.0, 27.93], [-6.79, 0.47, 27.83], [-2.05, 1.66, 27.73], [-5.12, 0.25, 26.18], [-5.09, -2.86, 24.9], [-3.81, 2.14, 26.33], [-4.52, 4.15, 25.61]], "relaxed_positions_A": [[-6.03, -4.47, 6.97], [-5.8, 2.42, 6.72], [-3.41, -0.81, 6.73], [-0.41, -0.3, 7.24], [-4.46, -3.31, 7.42], [-3.08, -2.28, 7.49], [-0.31, -0.23, 8.88], [-6.23, -4.62, 8.97], [-2.94, -2.18, 9.22], [-7.39, 0.38, 9.64], [-5.81, -1.74, 9.64], [-4.72, -3.5, 9.95], [-1.97, -1.46, 11.05], [-5.06, -5.4, 11.42], [-6.63, -3.28, 11.42], [-3.78, -2.8, 11.65], [-0.47, -0.35, 12.14], [-6.43, -4.77, 12.2], [-3.59, -2.66, 13.34], [-2.22, -1.65, 13.4], [-6.24, -4.63, 13.89], [-4.96, -2.05, 14.15], [-7.43, 1.29, 14.15], [-0.75, -0.55, 14.47], [-5.23, -3.88, 15.61], [-5.06, 3.05, 15.93], [-2.58, -0.29, 15.93], [-7.07, -5.25, 16.19], [-3.76, -2.79, 16.68], [-2.39, -1.78, 16.74], [-6.88, -5.11, 17.88], [-5.51, -4.09, 17.94], [-2.24, -1.64, 18.45], [-6.6, 0.97, 18.66], [-5.09, -1.15, 18.68], [-4.04, -2.97, 19.02], [-1.24, -0.89, 20.15], [-4.3, -4.67, 20.36], [-6.04, -2.66, 20.5], [-3.23, -2.21, 20.84], [-7.05, -5.28, 21.12], [-5.72, -4.18, 21.19], [-2.9, -2.11, 22.52], [-1.5, -1.1, 22.37], [-5.55, -4.15, 22.84], [-4.15, -1.44, 23.51], [-6.62, 1.85, 23.21], [-7.33, -5.33, 23.22], [-4.38, 0.97, 6.97], [-9.09, -8.46, 6.72], [-10.74, -6.25, 6.73], [-7.74, -5.74, 7.24], [-2.81, 2.13, 7.42], [-10.41, -7.72, 7.49], [-7.64, -5.67, 8.88], [-4.59, 0.82, 8.97], [-10.27, -7.62, 9.22], [-1.7, 0.38, 9.64], [-4.17, 3.7, 9.64], [-3.08, 1.94, 9.95], [-9.3, -6.9, 11.05], [-3.41, 0.04, 11.42], [-4.98, 2.16, 11.42], [-2.13, 2.64, 11.65], [-7.8, -5.79, 12.14], [-4.78, 0.67, 12.2], [-10.92, -8.1, 13.34], [-9.55, -7.09, 13.4], [-4.59, 0.81, 13.89], [-3.31, 3.39, 14.15], [-1.75, 1.29, 14.15], [-8.08, -5.99, 14.47], [-3.59, 1.56, 15.61], [-8.35, -7.83, 15.93], [-9.91, -5.73, 15.93], [-5.43, 0.19, 16.19], [-2.11, 2.65, 16.68], [-9.72, -7.22, 16.74], [-5.23, 0.33, 17.88], [-3.87, 1.35, 17.94], [-9.54, -7.08, 18.44], [-0.93, 0.94, 18.66], [-3.39, 4.28, 18.65], [-2.38, 2.45, 19.05], [-8.55, -6.42, 20.17], [-2.7, 0.62, 20.42], [-4.28, 2.71, 20.43], [-10.31, -7.75, 20.78], [-5.49, 0.13, 21.25], [-4.09, 1.2, 21.21], [-10.16, -7.64, 22.51], [-8.74, -6.64, 22.53], [-3.87, 1.32, 22.85], [-11.47, -6.84, 23.17], [-9.95, -9.13, 23.28], [-5.56, 0.11, 23.38], [-11.71, -4.47, 6.97], [-7.45, -3.02, 6.72], [-9.1, -0.81, 6.73], [-6.09, -0.3, 7.24], [-10.14, -3.31, 7.42], [-8.76, -2.28, 7.49], [-5.99, -0.23, 8.88], [-11.92, -4.62, 8.97], [-8.62, -2.18, 9.22], [-9.03, -5.06, 9.64], [-7.46, -7.18, 9.64], [-10.41, -3.5, 9.95], [-7.65, -1.46, 11.05], [-10.74, -5.4, 11.42], [-8.28, -8.72, 11.42], [-9.46, -2.8, 11.65], [-6.15, -0.35, 12.14], [-12.11, -4.77, 12.2], [-9.27, -2.66, 13.34], [-7.9, -1.65, 13.4], [-11.92, -4.63, 13.89], [-6.6, -7.49, 14.15], [-9.08, -4.15, 14.15], [-6.43, -0.55, 14.47], [-10.92, -3.88, 15.61], [-6.71, -2.39, 15.93], [-8.27, -0.29, 15.93], [-12.76, -5.25, 16.19], [-9.44, -2.79, 16.68], [-8.08, -1.78, 16.74], [-12.56, -5.11, 17.88], [-11.2, -4.09, 17.94], [-7.98, -1.66, 18.47], [-8.24, -4.45, 18.64], [-6.7, -6.61, 18.66], [-9.76, -3.02, 18.98], [-6.95, -0.8, 20.06], [-9.86, -4.78, 20.5], [-7.36, -8.14, 20.47], [-8.53, -1.63, 21.35], [-12.68, -5.22, 21.07], [-11.28, -4.22, 21.27], [-8.44, -1.97, 23.01], [-7.0, -1.31, 23.59], [-11.25, -4.14, 22.92], [-5.73, -6.72, 24.11], [-8.43, -3.63, 23.14], [-12.98, -5.45, 23.15], [-6.71, -3.8, 47.03], [-6.34, -6.29, 46.18], [-11.7, -5.12, 46.12], [-8.17, -8.3, 46.57], [-9.9, -5.5, 44.69], [-7.87, -3.69, 44.59], [-6.74, 0.39, 44.53], [-8.58, -1.15, 44.3], [-7.81, -7.93, 42.59], [-11.21, -5.06, 42.4], [-5.94, -6.43, 42.41], [-6.66, -4.18, 42.27], [-8.66, -1.46, 40.51], [-9.17, -7.79, 40.34], [-7.95, -3.7, 40.33], [-9.8, -5.22, 40.18], [-6.54, -3.85, 38.43], [-5.93, -6.43, 38.26], [-11.19, -5.05, 38.27], [-7.88, -8.26, 38.09], [-9.9, -5.54, 36.35], [-7.94, -3.71, 36.18], [-9.18, -7.78, 36.17], [-8.57, -1.14, 36.02], [-7.78, -7.94, 34.27], [-11.2, -5.07, 34.1], [-5.92, -6.41, 34.11], [-6.65, -4.18, 33.93], [-8.66, -1.46, 32.19], [-9.17, -7.79, 32.02], [-7.95, -3.7, 32.01], [-9.8, -5.22, 31.86], [-6.47, -3.91, 30.18], [-5.8, -6.49, 29.81], [-11.2, -5.03, 29.98], [-7.85, -8.22, 29.8], [-9.89, -5.49, 28.09], [-7.84, -3.79, 27.97], [-9.11, -7.7, 27.87], [-8.45, -1.26, 27.52], [-7.98, -7.81, 25.82], [-11.6, -4.96, 26.2], [-6.03, -6.41, 25.79], [-6.79, -4.26, 25.68], [-4.24, 4.36, 47.03], [-3.87, 1.87, 46.18], [-5.19, -2.4, 46.12], [-5.7, -0.13, 46.57], [-3.4, -2.78, 44.69], [-1.36, -0.97, 44.59], [-9.21, -7.77, 44.53], [-2.07, 1.57, 44.3], [-5.34, 0.23, 42.59], [-4.7, -2.34, 42.4], [-3.47, 1.73, 42.41], [-4.19, 3.98, 42.27], [-2.16, 1.26, 40.51], [-6.7, 0.37, 40.34], [-1.44, -0.98, 40.33], [-3.3, -2.5, 40.18], [-4.08, 4.31, 38.43], [-3.46, 1.73, 38.26], [-4.69, -2.33, 38.27], [-5.41, -0.1, 38.09], [-3.39, -2.82, 36.35], [-1.43, -0.99, 36.18], [-6.71, 0.38, 36.17], [-2.06, 1.58, 36.02], [-5.31, 0.23, 34.27], [-4.69, -2.35, 34.1], [-3.45, 1.75, 34.11], [-4.18, 3.98, 33.93], [-2.16, 1.26, 32.19], [-6.7, 0.37, 32.02], [-1.44, -0.98, 32.01], [-3.3, -2.5, 31.86], [-4.07, 4.31, 30.11], [-3.5, 1.7, 29.96], [-4.7, -2.33, 29.94], [-5.46, -0.1, 29.77], [-3.52, -2.83, 27.93], [-1.58, -1.03, 27.97], [-6.74, 0.39, 27.83], [-1.96, 1.63, 27.71], [-5.14, 0.29, 26.11], [-4.85, -2.53, 25.53], [-3.7, 2.11, 26.31], [-4.46, 4.1, 25.59]], "largest_force_eV_per_A": 0.052}, "run_times": ["structure search with the learned potential PET-MAD and D3 (232 atoms): 533 s on 16 vCPUs (AMD EPYC).", "r²SCAN+rVV10 potentials and edges of a bulk crystal in our DFT code, 2 runs (8 to 12 atoms): 7 to 9 s each on 16 vCPUs (AMD EPYC, Intel Xeon).", "HSE06 band edges of a bulk crystal in our DFT code, 2 runs (8 to 12 atoms): 10 to 12 s each on 16 vCPUs (AMD EPYC).", "r²SCAN+rVV10 relaxation of a slab in our DFT code, 3 runs (88 to 232 atoms): 344 to 1,387 s each on 16 vCPUs (Intel Xeon).", "r²SCAN+rVV10 single point of a slab in our DFT code, 3 runs (88 to 232 atoms): 83 to 488 s each on 16 vCPUs (AMD EPYC, Intel Xeon)."]}